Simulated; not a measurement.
{"material": "amorphous As₄₂Ge₁₀Ga₇Te₄₁", "family": "chalcogenide glasses", "design": {"Ge": 10, "As": 42, "Sb": 0, "Si": 0, "Ga": 7, "chalcogens": {"Te": 100}}, "nominal_atomic_percent": {"As": 42, "Ge": 10, "Ga": 7, "Te": 41.0}, "method": "One small cell of this glass, which a learned potential quenched from the melt. r²SCAN-D3 in the DFT code relaxed the atoms without spin, in a cell whose volume the potential had set, and HSE06 was run on the result. A gap lies between a cell's highest filled and lowest empty levels at Γ. The gap without tail states leaves about four orbitals per hundred atoms out of each band. The formation energy is from the elements' crystals, with no correction. The quench is many orders of magnitude faster than any real melt's, and the glass has no hydrogen or pores, so a deposited film may be denser or lighter. This composition may crystallise or unmix when it is really melted. In tests r²SCAN-D3 lowered the potential's resting cells by 20 to 75 meV/atom, so the potential's structures are approximate.", "check_against_measurements": "None of these values has been checked against measurements.", "atoms_in_the_cell": {"As": 34, "Ga": 6, "Ge": 8, "Te": 33}, "shows_crystalline_order": false, "formation_energy_ev_per_atom": 0.035, "r2scan_gap_ev": 0.556, "r2scan_gap_without_tail_states_ev": 1.2, "hse06_gap_ev": 0.896, "hse06_gap_without_tail_states_ev": 1.559, "relaxation": {"converged": true, "steps": 18, "energy_change_ev": -2.068, "largest_force_left_ev_per_angstrom": 0.041}, "structure_from_the_learned_potential": {"cubic_cell_side_angstrom": 13.607, "positions_angstrom": {"As": [[8.95, 0.736, 10.189], [3.135, 5.349, 0.236], [10.961, 8.855, 11.675], [0.882, 4.905, 1.196], [3.741, 8.536, 7.523], [9.697, 8.321, 5.776], [2.377, 1.875, 6.903], [6.082, 1.761, 13.429], [4.686, 12.604, 2.372], [6.296, 11.505, 12.845], [4.321, 3.469, 6.838], [2.291, 4.873, 4.457], [10.853, 0.135, 8.724], [2.233, 3.251, 9.699], [2.608, 0.305, 5.016], [4.406, 1.286, 11.716], [8.636, 8.279, 12.395], [3.381, 9.606, 9.792], [0.375, 11.1, 8.256], [8.231, 10.243, 0.249], [0.995, 3.922, 6.385], [10.272, 6.968, 3.692], [0.354, 6.129, 3.534], [11.112, 11.269, 11.109], [6.626, 13.26, 0.954], [2.739, 1.834, 13.443], [1.868, 3.083, 2.835], [8.771, 12.064, 11.076], [2.656, 4.958, 7.956], [12.552, 1.66, 9.773], [4.51, 10.065, 0.162], [4.348, 3.651, 10.924], [3.948, 3.278, 1.431], [13.204, 6.681, 13.283]], "Ga": [[2.315, 10.466, 6.758], [12.996, 9.612, 4.859], [7.443, 7.598, 6.506], [8.317, 3.756, 4.641], [12.843, 0.108, 13.546], [10.303, 1.955, 7.159]], "Ge": [[7.214, 8.718, 10.391], [0.452, 3.105, 13.111], [10.69, 2.141, 11.334], [1.707, 7.961, 2.655], [9.111, 10.029, 4.112], [7.893, 6.746, 2.96], [2.76, 13.274, 0.979], [13.313, 8.773, 8.516]], "Te": [[11.538, 2.377, 0.263], [7.554, 10.925, 9.062], [11.375, 9.863, 2.784], [9.875, 4.521, 10.772], [3.891, 12.625, 6.909], [10.851, 8.224, 9.158], [1.445, 7.834, 10.183], [1.878, 10.184, 4.102], [4.816, 1.156, 3.846], [6.468, 5.651, 4.94], [10.912, 11.993, 13.605], [7.32, 5.23, 0.927], [7.164, 6.624, 8.897], [12.299, 11.624, 6.397], [5.78, 9.635, 6.292], [0.359, 4.584, 10.953], [10.631, 4.382, 8.11], [7.816, 1.841, 6.322], [10.898, 6.109, 0.641], [4.863, 8.307, 11.651], [0.493, 13.286, 2.175], [4.027, 7.009, 2.024], [8.54, 12.455, 4.846], [13.306, 7.433, 6.277], [10.808, 4.606, 4.695], [2.702, 11.594, 12.617], [12.049, 1.552, 5.154], [7.047, 9.249, 2.567], [0.504, 8.969, 0.582], [8.133, 2.912, 2.154], [0.469, 0.101, 11.232], [5.859, 2.862, 8.899], [10.45, 0.172, 3.341]]}}, "structure_relaxed_by_dft": {"cubic_cell_side_angstrom": 13.607, "positions_angstrom": {"As": [[8.805, 0.662, 10.427], [2.959, 5.665, 0.173], [11.283, 9.027, 11.791], [0.642, 5.302, 1.019], [3.919, 8.315, 7.576], [9.686, 8.205, 6.04], [2.0, 1.767, 7.048], [6.045, 1.611, 13.049], [4.696, 12.635, 2.299], [6.485, 11.185, 12.951], [4.008, 3.237, 6.837], [2.385, 4.844, 4.448], [10.561, 0.135, 8.77], [2.166, 3.423, 9.712], [2.261, 0.006, 5.319], [4.444, 1.562, 11.089], [9.091, 8.101, 12.58], [3.665, 9.483, 9.735], [0.793, 10.947, 8.552], [8.479, 10.078, 0.469], [0.879, 3.87, 6.239], [10.38, 6.957, 4.01], [0.453, 6.005, 3.371], [11.229, 11.349, 11.026], [6.611, 13.172, 0.846], [3.64, 1.863, 13.453], [2.254, 2.928, 2.849], [8.84, 11.896, 11.158], [2.509, 4.953, 7.817], [12.295, 1.772, 9.581], [4.346, 9.982, 13.502], [4.338, 4.012, 10.765], [4.05, 3.796, 1.39], [13.18, 7.146, 13.346]], "Ga": [[2.539, 10.263, 6.946], [13.028, 9.956, 5.142], [7.449, 7.472, 6.66], [8.176, 3.613, 4.611], [12.814, 0.145, 13.455], [9.898, 1.801, 7.087]], "Ge": [[7.669, 8.826, 10.391], [0.561, 2.873, 12.869], [10.573, 2.203, 11.29], [1.769, 8.031, 2.809], [9.141, 9.982, 4.469], [8.104, 6.647, 3.03], [2.966, 13.244, 0.689], [13.503, 8.691, 8.688]], "Te": [[11.587, 2.49, 0.136], [7.656, 11.036, 8.94], [11.365, 10.249, 3.138], [9.357, 4.331, 10.551], [3.936, 12.552, 6.986], [11.154, 7.876, 9.465], [1.726, 7.779, 10.366], [1.985, 10.229, 4.282], [4.219, 1.234, 3.844], [6.508, 5.672, 4.904], [11.119, 11.872, 13.566], [7.415, 5.336, 0.907], [7.018, 6.624, 9.08], [12.93, 12.054, 6.727], [5.82, 9.435, 6.186], [0.163, 4.635, 10.895], [10.35, 4.32, 7.834], [7.399, 1.747, 6.245], [10.828, 6.463, 0.601], [5.11, 8.238, 11.581], [0.732, 13.335, 1.925], [4.09, 7.056, 2.077], [7.895, 12.182, 5.129], [13.341, 7.594, 6.332], [10.703, 4.41, 4.645], [3.134, 11.84, 12.07], [11.304, 1.008, 4.852], [7.221, 9.1, 2.633], [0.607, 9.306, 0.881], [7.884, 2.761, 2.121], [0.387, 0.426, 11.127], [5.818, 3.004, 8.727], [9.248, 0.113, 3.227]]}}, "run_times": ["a learned potential's quench at 0.5 K/ps in LAMMPS, 4 melts to a run, 4 runs (400 atoms): 8,189 to 8,250 s each on 4 vCPUs (AMD EPYC).", "a learned potential's quench of 6 small cells in LAMMPS (81 atoms): 294 s on 4 vCPUs (AMD EPYC).", "r²SCAN-D3 relaxation, 6 runs (78 to 81 atoms): 189 to 409 s each on 16 vCPUs (AMD EPYC, Intel Xeon).", "r²SCAN-D3 single point, 6 runs (78 to 81 atoms): 9 to 19 s each on 16 vCPUs (AMD EPYC).", "HSE06 single point, 6 runs (78 to 81 atoms): 28 to 50 s each on 16 vCPUs (AMD EPYC)."]}